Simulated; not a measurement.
{"property": "local vibrational modes of a defect", "host": "cubic BN", "formula": "BN", "defect": "C on a site of N paired with a vacancy of B", "symbol": "C_N–v_B", "charge": "-1", "space_group_of_the_host": "F-43m", "series": ["Local modes of C on a site of N paired with another defect, in cubic BN", "Local modes of C_N–v_B in cubic BN, by charge", "Local modes of C_N–v_B(-1) across hosts"], "method": "Every value is calculated by DFT, and not measured, in the plane-wave PAW program VASP 6.6.1, and is in the meta-GGA r²SCAN unless it's under another method's name. The cell has 96 sites, on the lattice of r²SCAN in our DFT code, with one mean-value k-point, a cutoff of 500 eV and the PAW files B_GW, C_GW_new and N_GW_new. Its charge has a uniform background, and its forces no correction for that. Each run began with a rough one in PBEsol, from neutral atoms, whose mismatch in charge can set off a BRMIX warning there. The form and spin that it starts from were the lowest at this charge in HSE06, in a search of many sites, shapes and spins in our DFT code, on an earlier build, in which this charge is stable for some Fermi levels. That leaves out states whose carrier spreads into the host's bands. Such a search misses a lower form in about 4% of cases. r²SCAN relaxed that start, and moved the light atom (C#1) by ±0.02 Å along three axes. The other force constants began as the perfect supercell's in r²SCAN, with guessed springs for new bonds. Those that a local mode needs were then calculated, by further moves along it, until at least 95% of it lay along calculated moves. That analysis is by our own code. To compare methods, the screened hybrid HSE06 and the GGAs PBEsol and RPBE were each set to relax the defect in that cell, and to move one light atom there along its stiffest axis. All keep that one lattice. Each method's own would change its values. There is no dispersion term, spin–orbit coupling, temperature or zero-point expansion of the lattice.", "lab_check": "For modes of heavier atoms, r²SCAN passed a check against 45 measured lines in semiconductors, with none in an oxide. It found no mode for one. Its harmonic values of the rest were 2.0% off on average and 9% at worst, and its changes between defects in one host were 8% off, with the right sign in 269 of the 270 that were over 3%. HSE06 was about 2% off, and PBEsol and RPBE 3 to 4% too low. Over both H and heavier atoms, 45 isotope shifts were 4.6% off. Most of the measured lines were read in abstracts, reviews and tables, and no mode in a gap of the host's bands was among them.", "known_error": "In 95 defects in oxides, nitrides and other crystals with wide gaps, a cell of about twice this size changed local modes by 0.5% on average and 2.6% at most, but for one that relaxed otherwise. A 2×2×2 k-mesh changed those of about 120 defects by 0.2% on average and 3% at most. Harder PAW files at 950 eV changed 115 defects' modes by 0.5% on average and 7% at most. Moving every atom changed three defects' by at most 0.2%. A mode near a band's edge can count as local in one cell and not in another, and one can be missed if it's weakly localised, above all in a gap, or if it lies mostly on a displaced neighbour. Under 1,000 cm⁻¹ HSE06's values, which come from its forces, are now and then rough. ", "definitions": "A local mode here lies outside the perfect crystal's phonon bands (over 1% above their top, or in a gap and 2.5% clear of them), and has at least 30% of its kinetic energy on the light atoms and their neighbours. The defect's other atoms may have modes of their own, which are given apart, and only where they were calculated and lie over 2% above the bands. The point group is that of the atoms within about 3 Å of the defect, to 0.05 Å. Modes that it makes degenerate are given as one, at their mean, since the cell's shape and its k-points can split them, and can lower the point group too. Wavenumbers are harmonic unless they're called anharmonic, and are for each element's commonest isotope. Whether a mode shows in infrared absorption or Raman scattering isn't calculated. A light atom's force constants and own wavenumbers are with every other atom held, along its three principal axes, and aren't lines of a spectrum. Its quartiles are those of the wavenumbers among which its kinetic energy along that axis is shared once all atoms move. Inside the host's bands these are rough, since they rest mostly on the perfect crystal's force constants, and are no sharp lines. A small v is a vacancy.", "notes": ["Its unpaired electrons lie otherwise than in the search."], "structure_in_r²SCAN": {"shape": "One C lies on a 4-fold site of N, with 3 B at 1.55 Å. A 4-fold site of B is empty, 1.70 Å from the C.", "point_group": "within 0.15 Å of C3v", "atoms_Å": {"C#1": "0.000 0.000 0.000", "B#2": "1.025 0.820 -0.817", "B#3": "-0.821 -1.030 -0.817", "B#4": "-0.817 0.816 1.037", "N#5": "-0.018 -1.953 1.976", "N#6": "1.907 0.001 1.961"}, "largest_force_left_eV/Å": 0.008}, "electrons_in_r²SCAN": {"net_spin_μB": 1, "moments_in_the_atoms'_spheres_μB": {"N#5": 0.43, "N#6": 0.19}, "least_gap_within_one_spin_at_the_k_point_eV": 0.45, "energies_of_other_net_spins_above_it_unrelaxed_eV": {"3 μB": 1.08}}, "top_of_the_host's_phonon_bands_in_r²SCAN": "1312 cm⁻¹, from the force constants of a perfect cell of 216 sites. Those lack the long-range field of the longest longitudinal optical waves, which may lie higher, or in a gap. Without that field a gap among the optical bands can also close, and a mode in it then isn't listed.", "local_modes": "In r²SCAN none was found about C#1, whose motion is shared among the host's own modes, or only weakly localised.", "light_atoms_in_r²SCAN": [{"atom": "C#1", "neighbours_Å": {"B#2": 1.546, "B#3": 1.549, "B#4": 1.552}, "principal_axes": [{"axis": "0.80 0.52 -0.31", "force_constant_eV/Å²": 43.7, "own_wavenumber_cm⁻¹": 995, "quartiles_cm⁻¹": [630, 1110, 1240]}, {"axis": "-0.12 0.63 0.77", "force_constant_eV/Å²": 41.3, "own_wavenumber_cm⁻¹": 968, "quartiles_cm⁻¹": [620, 990, 1190]}, {"axis": "-0.59 0.58 -0.56", "force_constant_eV/Å²": 15.0, "own_wavenumber_cm⁻¹": 583, "quartiles_cm⁻¹": [380, 540, 710]}]}], "own_wavenumber_of_C#1_along_its_stiffest_axis": {"by_method_cm⁻¹": {"r²SCAN": 995, "HSE06": 997, "PBEsol": 967, "RPBE": 980}, "methods'_range_as_%_of_their_mean": 3.1}, "bonds_by_method_Å": {"mean from C#1 to B#2, B#3 and B#4": {"r²SCAN": 1.549, "HSE06": 1.556, "PBEsol": 1.554, "RPBE": 1.552}}, "host_crystal": {"primitive_cell_Å": ["1.8049 -1.8049 0.0000", "-1.8049 0.0000 -1.8049", "1.8049 1.8049 0.0000"], "supercell_matrices": {"96 sites": [[2, -2, 0], [4, 3, 3], [-2, 1, 3]]}}, "run_times": ["r²SCAN relaxation, force constants and local modes, in VASP, in the small cell (95 atoms): 1,558 s on 16 vCPUs (Intel Xeon).", "HSE06 relaxation and displacements, in VASP, in the small cell (95 atoms): 1,226 s on 32 vCPUs (Intel Xeon).", "PBEsol relaxation and displacements, in VASP, in the small cell (95 atoms): 343 s on 16 vCPUs (AMD EPYC).", "RPBE relaxation and displacements, in VASP, in the small cell (95 atoms): 395 s on 16 vCPUs (AMD EPYC).", "r²SCAN single point at another spin, in VASP, in the small cell (95 atoms): 64 s on 16 vCPUs (Intel Xeon)."]}